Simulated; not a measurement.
{"formula": "Fr2PuSe3", "space_group": "C2/m", "property": "Bader charges", "method": {"name": "r²SCAN+rVV10, with Bader's analysis of the density", "program": "our DFT code", "known_error": "In our tests on over 100 crystals, our DFT code's and VASP's mean charges of an element differed by 0.01 e in the median, and by about 0.3 e at most, in perchlorates, where our DFT code's match a calculation with all the electrons."}, "notes": ["A Bader charge is not an oxidation state: in a salt it's usually smaller, and in an alloy it also counts how the atoms share the space.", "Our own script averages the atoms' charges, and gives any maximum of the density on a bond between two like atoms of a non-metal or metalloid to those atoms.", "The values leave out spin–orbit coupling.", "The remaining notes are on the crystal's structure and ground state.", "Nearly all the compounds of Fr from which the hull is built are copies of like elements' compounds, so a missing competing phase is likelier than usual.", "A partly filled 5f shell has several states in r²SCAN, and a calculation can end in one that is up to 0.1 eV per atom above the lowest, with another gap and another ranking of the magnetic orders.", "r²SCAN puts the filled 5f levels of plutonium too high and the empty ones too low, so the real gap may be much wider than r²SCAN's.", "With spin–orbit coupling a gap in r²SCAN+rVV10 is usually too narrow, so it needn't be nearer the real one than the gap without.", "r²SCAN+rVV10 can choose the wrong magnetic order, or give one to a crystal that really has none."], "caution": "The crystal's structure or ground state is in some doubt; see the notes after the results.", "structure": {"cell": {"a": 7.818, "b": 13.629, "c": 8.839, "beta": 107.73}, "sites": [["Fr", "2a", 0, 0, 0], ["Fr", "2d", 0, 0.5, 0.5], ["Fr", "4g", 0, 0.3546, 0], ["Pu", "4h", 0, 0.1682, 0.5], ["Se", "4i", 0.1638, 0, 0.6818], ["Se", "8j", 0.2345, 0.201, 0.3075]], "relaxed_in": "r²SCAN+rVV10", "starting_structure": "a guess, made by putting other elements into a known structure and scaling its cell"}, "values": {"mean_charges_e": {"Fr": 0.78, "Pu": 1.85, "Se": -1.13}, "mean_basin_volumes_Å3": {"Fr": 43.3, "Pu": 21.2, "Se": 38.8}}, "ground_state": {"method": "r²SCAN+rVV10", "program": "our DFT code", "energy_above_hull_meV_per_atom": 51, "magnetic_order": "ferromagnetic", "kind_of_order_is_decided_in_this_method": false}, "notes_on_the_results": {"notes": ["The remaining notes are on the crystal's structure and ground state.", "The ground state's moments on plutonium are the spins alone, without the orbital moments that spin–orbit coupling brings. The real moments on plutonium, and their order, may be quite different, or they may vanish.", "The magnetic order is undecided, since the states that were compared may fill their orbitals differently."]}, "run_times": {"this_property": ["Our DFT code, r²SCAN+rVV10 single point with Bader charges (12 atoms, 100 k-points, spin-polarised): 4.9 min on 16 vCPUs (Intel Xeon)."]}}